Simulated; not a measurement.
{"formula": "Nb3Si(PO4)6", "space_group": "R3", "property": "phonon spectrum", "method": {"name": "harmonic phonons by finite displacements in r²SCAN", "program": "Our DFT code for the forces and phonopy 4.13 for the interpolation, with our own scripts for the force constants and sums", "known_error": "In our tests of r²SCAN, 11 of 136 crystals with a measured structure had an imaginary mode, and in 7 crystals whose lowest mode was at 20i to 73i cm⁻¹, VASP's lay within 9 cm⁻¹ of it."}, "notes": ["The force constants are from frozen waves at 4 distinct wavevectors, on a superlattice that is at least 17 Å across.", "The zone's boundary is listed only where a wave doubles the cell.", "The dispersion's lines are in the reciprocal axes of the conventional cell, and run from Γ up to the wave that doubles the primitive cell. A point with * is interpolated, which is least sure for the lowest branches, and can make a real mode imaginary. Without the LO–TO splitting, its longitudinal modes may be too low at ζ = 0, and any interpolated point is less sure. Only the lowest and the highest modes are listed, and … stands for the rest.", "A negative frequency is an imaginary one.", "Wavevectors q are in the reciprocal axes of the conventional cell.", "The remaining notes are on the crystal's structure and ground state.", "r²SCAN can choose the wrong magnetic order, or give one to a crystal that really has none."], "caution": "Some of these results are doubtful; see the notes after them.", "values": {"has_imaginary_modes": true, "most_imaginary_frequency_cm-1": -267, "most_imaginary_at": "Γ", "highest_frequency_cm-1": 1312, "optical_frequencies_at_gamma_cm-1": [-267, -267, 53, 53, 56, 123, 123, 125, 137, 141, 141, 159, 164, 164, 176, 179, 179, 184, 200, 200, 202, 227, 227, 237, 245, 245, 245, 266, 266, 268, 305, 305, 307, 311, 311, 319, 336, 336, 347, 358, 358, 363, 377, 377, 381, 405, 405, 418, 418, 420, 429, 440, 440, 464, 464, 472, 495, 540, 540, 560, 560, 562, 579, 587, 593, 593, 607, 607, 614, 622, 622, 629, 674, 674, 686, 875, 875, 939, 939, 944, 963, 963, 1006, 1019, 1020, 1020, 1056, 1056, 1080, 1088, 1088, 1105, 1105, 1115, 1127, 1149, 1149, 1159, 1312], "frequencies_at_zone_boundary_cm-1": {"q = (0, 0, 3/2)": [-231, -231, 41, 78, 78, 78, 96, 96, 111, 111, 126, 129, 140, 140, 155, 163, 163, 190, 190, 193, 196, 200, 200, 201, 232, 234, 234, 244, 246, 246, 270, 275, 275, 292, 292, 302, 317, 317, 325, 328, 328, 342, 351, 351, 364, 364, 376, 396, 396, 397, 421, 421, 423, 435, 435, 438, 454, 454, 471, 490, 549, 549, 560, 573, 573, 582, 585, 585, 597, 599, 599, 603, 641, 641, 654, 666, 666, 673, 882, 882, 943, 943, 959, 959, 972, 997, 1020, 1020, 1027, 1063, 1063, 1086, 1086, 1090, 1107, 1107, 1110, 1118, 1145, 1145, 1168, 1311], "q = (0, 1/2, 1)": [-227, -162, 66, 71, 78, 80, 90, 93, 101, 110, 114, 118, 123, 130, 132, 140, 148, 162, 167, 175, 191, 210, 212, 222, 232, 236, 247, 249, 254, 263, 272, 279, 282, 290, 296, 307, 313, 318, 324, 332, 338, 340, 348, 353, 363, 375, 381, 387, 399, 402, 412, 415, 423, 429, 442, 444, 458, 467, 476, 479, 543, 553, 558, 568, 574, 580, 590, 594, 595, 598, 602, 609, 627, 638, 644, 664, 672, 676, 886, 902, 933, 938, 945, 958, 986, 1008, 1013, 1021, 1028, 1058, 1074, 1081, 1090, 1094, 1101, 1105, 1112, 1114, 1151, 1151, 1161, 1310], "q = (1/2, 0, 1/2)": [-225, -201, 30, 39, 66, 74, 85, 96, 103, 114, 121, 128, 131, 140, 153, 159, 169, 176, 188, 194, 203, 208, 217, 219, 229, 230, 238, 239, 247, 258, 261, 266, 266, 290, 294, 301, 311, 317, 327, 328, 336, 340, 347, 351, 360, 373, 380, 387, 395, 405, 412, 421, 425, 432, 437, 446, 457, 462, 467, 476, 546, 550, 559, 567, 572, 580, 585, 588, 598, 599, 605, 609, 640, 644, 645, 665, 672, 679, 887, 899, 935, 939, 953, 958, 981, 1002, 1014, 1023, 1029, 1061, 1071, 1077, 1084, 1093, 1106, 1109, 1111, 1113, 1146, 1151, 1157, 1310]}, "dispersion_cm-1": {"(ζ, 0, 0)": {"ζ = 0": [-267, -267, 0, 0, 0, 53, 53, 56, 123, 123, 125, 137, 141, 141, 159, 164, 164, 176, 179, 179, 184, 200, 200, 202, "…", 1115, 1127, 1149, 1149, 1159, 1312], "ζ = 3/4*": [-226, -211, 43, 59, 64, 75, 88, 97, 101, 111, 124, 128, 135, 139, 145, "…", 1118, 1146, 1151, 1162, 1311], "ζ = 3/2": [-227, -162, 66, 71, 78, 80, 90, 93, 101, 110, 114, 118, 123, 130, 132, "…", 1114, 1151, 1151, 1161, 1310]}, "(ζ, ζ, 0)": {"ζ = 0": [-267, -267, 0, 0, 0, 53, 53, 56, 123, 123, 125, 137, 141, 141, 159, 164, 164, 176, 179, 179, 184, 200, 200, 202, "…", 1115, 1127, 1149, 1149, 1159, 1312], "ζ = 1/3*": [-206, -190, 37, 49, 71, 75, 83, 88, 97, 102, 117, 125, 133, 143, 150, "…", 1112, 1148, 1154, 1157, 1310], "ζ = 1/2": [-227, -162, 66, 71, 78, 80, 90, 93, 101, 110, 114, 118, 123, 130, 132, "…", 1114, 1151, 1151, 1161, 1310]}, "(0, 0, ζ)": {"ζ = 0": [-267, -267, 0, 0, 0, 53, 53, 56, 123, 123, 125, 137, 141, 141, 159, 164, 164, 176, 179, 179, 184, 200, 200, 202, "…", 1115, 1127, 1149, 1149, 1159, 1312], "ζ = 3/4*": [-248, -248, 41, 48, 49, 66, 70, 89, 111, 115, 121, 134, 141, 143, 154, "…", 1123, 1147, 1148, 1163, 1311], "ζ = 3/2": [-231, -231, 41, 78, 78, 78, 96, 96, 111, 111, 126, 129, 140, 140, 155, 163, 163, 190, 190, 193, 196, 200, 200, "…", 1110, 1118, 1145, 1145, 1168, 1311]}}, "density_of_states": {"bin_width_cm-1": 100, "percent_of_modes": [6, 13, 14, 14, 11, 9, 8, 0, 2, 5, 9, 7, 0, 1], "percent_imaginary": 2.0}, "mean_frequency_cm-1": null, "zero_point_energy_meV_per_atom": null, "vibrational_entropy_J_per_K_mol_atoms": null, "isochoric_heat_capacity_J_per_K_mol_atoms": null}, "structure": {"cell": {"a": 8.557, "c": 21.69}, "sites": [["Nb", "3a", 0, 0, 0], ["Nb", "3a", 0, 0, 0.2176], ["Nb", "3a", 0, 0, 0.498], ["Si", "3a", 0, 0, 0.7158], ["P", "9b", 0.0527, 0.3614, 0.7754], ["P", "9b", 0.0632, 0.6719, 0.2794], ["O", "9b", 0.0081, 0.1917, 0.0528], ["O", "9b", 0.036, 0.8389, 0.5542], ["O", "9b", 0.0172, 0.1726, 0.7645], ["O", "9b", 0.061, 0.8472, 0.2718], ["O", "9b", 0.153, 0.4629, 0.1175], ["O", "9b", 0.1505, 0.684, 0.6185], ["O", "9b", 0.1692, 0.4439, 0.8325], ["O", "9b", 0.1711, 0.6834, 0.3363]], "relaxed_in": "r²SCAN", "starting_structure": "a guess, made by putting other elements into another crystal's structure, and relaxing or resizing it with learned potentials"}, "ground_state": {"method": "r²SCAN", "program": "our DFT code", "energy_above_hull_meV_per_atom": 3, "magnetic_order": "ferromagnetic", "kind_of_order_is_decided_in_this_method": false}, "notes_on_the_results": {"notes": ["With so small a gap the electrons are smeared by 0.15 eV, as a metal's are, which can put some of them across it.", "The band gap in r²SCAN is too small for Born charges, so the LO–TO splitting is left out near Γ, and the top of each band of modes may be too low. So may the highest frequency, and any gap between the bands may be too wide or not be real.", "There are imaginary modes at 4 of the 4 wavevectors that were calculated. The lowest calculated mode is 267i cm⁻¹ at Γ. It has 88% of its kinetic energy on O. O moves furthest. So the crystal, as calculated, would distort at 0 K.", "The sums over the modes don't count as values, since they need every mode to be real. With every imaginary mode, which is 2.0% of all, taken as a real one of the same size, the sums over the zone give a mean frequency of 510 cm⁻¹, a zero-point energy of 94.9 meV per atom, and at 298 K an entropy of 15.4 and a heat capacity of 15.8 J/(K·mol of atoms). The lowest gap in the spectrum runs from 446 to 454 cm⁻¹.", "The forces are those of its calculated ferromagnetic order at 0 K.", "The remaining notes are on the crystal's structure and ground state.", "The magnetic order is undecided, since the lowest states are too close to rank with confidence. The spins lie 8.6 Å or more apart and hardly couple, so they would be paramagnetic at all but the lowest temperatures.", "Without a U, the gap in r²SCAN of a compound with moments on an open d shell can be several times too narrow."]}, "run_times": {"this_property": ["Our DFT code, r²SCAN single point, 307 runs (spin-polarised): from 76 s (34 atoms, 128 k-points) to 13 min (68 atoms, 64 k-points) on 16 vCPUs, summing to 28 h.", "phonopy, phonon spectrum and thermal properties from given force constants (34 atoms): 4 s on 4 vCPUs (AMD EPYC).", "phonopy, phonon density of states from given force constants (34 atoms): 2 s on 4 vCPUs (AMD EPYC).", "phonopy, phonon dispersion from given force constants (34 atoms): 1 s on 4 vCPUs (AMD EPYC).", "Together these used 446 vCPU-hours."]}}